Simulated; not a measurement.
{"series": "Guests in place of Al at the (01-12) twin boundary of Al2O3 (corundum)", "what_changes": "the guest or its charge", "about": "These values are gathered from the members' own records, and the series may have further members that aren't given here. A pair of members is compared in the methods that have both. The methods disagree on it if two put it in opposite orders, each by more than any stated margin, and it's otherwise too close to tell if one is within that margin. Signs are counted likewise. A percentage is null where the mean size is within the margin. Agreement between methods doesn't show that they're right.", "quantities": [{"quantity": "segregation energy, in eV: the guest's lowest form at the boundary less its lowest in the bulk, so negative where it's bound", "methods_and_checks": ["r²SCAN relaxations, from a learned potential's search, with the other methods as single points on those structures, scaled to their own lattices. They're at 0 K, with one guest in a small periodic cell. DD-PBE0 is the dielectric-dependent hybrid, with 32.2% of exact exchange, from r²SCAN's ε∞ of the crystal. A guest is kept to its named sort of site, in the bulk too, though it may prefer another. In our tests on 5 cases in oxides, twice the area moved the lowest segregation energy by 0.07 eV on average (12% of the mean size, and at most 0.29 eV). Harder searches on other potentials found a form over 0.05 eV lower, in the bulk or at the boundary, in none of 12 random cases. Our segregation energies in oxides have no lab check, as we found no usable measurement."], "members": [{"member": "Ca in place of Al, at charge -1", "r²SCAN": -1.17, "HSE06": -1.14, "DD-PBE0": -1.18, "PBEsol": -1.04}, {"member": "Y in place of Al, at charge 0", "r²SCAN": -1.25, "HSE06": -1.23, "DD-PBE0": -1.26, "PBEsol": -1.13}], "agreement": {"margin": 0.05, "all methods": {"on_each_member's_sign": {"agree": 2, "disagree": 0}, "on_each_pair's_order": {"agree": 1, "disagree": 0}}, "HSE06 against r²SCAN": {"on_each_member's_sign": {"agree": 2, "disagree": 0}, "on_each_pair's_order": {"agree": 1, "disagree": 0}, "mean_difference": 0.025, "mean_absolute_difference_as_percent_of_the_mean_size": 2.1, "mean_absolute_difference_in_changes_between_members_as_percent_of_their_mean_size": 12.5}, "DD-PBE0 against r²SCAN": {"on_each_member's_sign": {"agree": 2, "disagree": 0}, "on_each_pair's_order": {"agree": 1, "disagree": 0}, "mean_difference": -0.01, "mean_absolute_difference_as_percent_of_the_mean_size": 0.8, "mean_absolute_difference_in_changes_between_members_as_percent_of_their_mean_size": 0.0}, "PBEsol against r²SCAN": {"on_each_member's_sign": {"agree": 2, "disagree": 0}, "on_each_pair's_order": {"agree": 1, "disagree": 0}, "mean_difference": 0.125, "mean_absolute_difference_as_percent_of_the_mean_size": 10.3, "mean_absolute_difference_in_changes_between_members_as_percent_of_their_mean_size": 12.5}}}]}